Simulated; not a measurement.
{"material": "C2/m Zn₂V₂O₇(110) on P-1 HfZrO₄(110) [baddeleyite (110)]", "family": "junctions of semiconductors and insulators", "design": {"substrate": "HfZrO4", "film": "Zn2V2O7", "fit": 1}, "method": "One abrupt interface between two stoichiometric slabs in vacuum, at 0 K, with the film strained to the substrate. Indices are on the axes of each space group's standard setting. Each crystal was relaxed beforehand in r²SCAN+rVV10 in VASP. The learned potential PET-MAD ranked its faces and endings, and with D3 chose the arrangement, and but for magnetic metals and some other magnets set the film's thinning and inner displacements and each slab's far face, which DFT holds as they are. r²SCAN+rVV10 in our DFT code (PAW, 480 eV, dipole correction) relaxed up to 6 Å on each side of the interface, and the same atoms of each slab alone, for up to three pairs of endings. The values are those of the pair with the highest work of separation less the cost of its two cuts, which is the potential's less what the bare slabs gain in DFT. Band edges are those of the unstrained bulk crystals in HSE06, plus any spin–orbit shift from r²SCAN in VASP, lined up by the atoms' potentials in each slab's middle, and followed to the interface along any field there.", "check_against_measurements": {"summary": "The valence offsets were compared with published measurements on 103 pairs, whatever face was measured, and the conduction offsets on 40, many of them derived from measured gaps. They were 0.91 and 0.93 eV off (root mean square). Half of the valence offsets were within 0.38 eV, but 19 missed by over 1 eV, and the worst by 3.9 eV. Sorted afterwards, those with a face that is said to be made neutral by a partly filled plane, or with a warning of a field, did no better than predicting no change, and those with a gap of over 6 eV were about 1.2 eV off. The work and the dipole are unchecked. About a fifth of the library was added after this comparison: most of its magnets, ordered alloys and semimetals, every crystal of over 24 atoms, and those with Pr, Nd or a noble gas.", "properties": {"valence offset": {"bar": "missed, with a mean error in a change of 0.92 eV, against a bar of 0.35 and 1.76 for predicting no change", "least_change_taken_as_resolved": "0.95 eV"}, "conduction offset": {"bar": "missed, with a mean error in a change of 0.70 eV, against a bar of 0.35 and 1.42 for predicting no change", "least_change_taken_as_resolved": "0.95 eV"}}}, "warnings": ["HfZrO₄ is a small ordered cell, which stands for a crystal whose mixed atoms are usually disordered. Its gap and band edges may differ from a random one's by a few tenths of an eV.", "Nothing tests how far the two crystals would react in time, or whether this interface could be grown. Other faces, endings or oxygen contents can give very different values."], "caution": "Some of these results are doubtful; see the notes after them.", "substrate": {"formula": "HfZrO4", "space_group": "P-1", "lattice_lengths_A": [5.118, 5.194, 5.295], "face": "(110)", "cells_in_the_ending": 1, "outer_planes_before_relaxing": "ZrO₃, Hf at 0.5 Å, O at 0.8 Å, O at 1.5 Å", "on_the_relaxed_bare_face": "each element's outermost atom lies at a depth of 0.0 Å for O, 0.4 Å for Zr and 0.5 Å for Hf", "hse06_gap_eV": 5.37, "r2scan_rvv10_gap_without_spin_orbit_coupling_eV": 4.29, "spin_orbit_coupling_included": true, "bare_ionisation_energy_eV": 6.95, "bare_electron_affinity_eV": 1.58}, "film": {"formula": "Zn2V2O7", "space_group": "C2/m", "lattice_lengths_A": [6.448, 8.465, 4.968], "face": "(110)", "cells_in_the_ending": 1, "outer_planes_before_relaxing": "O₂, Zn at 0.6 Å, V at 0.9 Å, O₂ at 2.0 Å", "on_the_relaxed_bare_face": "each element's outermost atom lies at a depth of 0.0 Å for O, 0.7 Å for Zn and 0.9 Å for V", "note": "The lattice lengths are the unstrained crystal's, and the bare levels the strained film's.", "hse06_gap_eV": 3.45, "r2scan_rvv10_gap_without_spin_orbit_coupling_eV": 2.27, "spin_orbit_coupling_included": true, "bare_ionisation_energy_eV": 8.34, "bare_electron_affinity_eV": 4.89}, "fit": "3 cells of Zn₂V₂O₇(110) on 2 of HfZrO₄(110), with [1-10] along [001], in 76.6 Å² and 252 atoms; the film is strained by +0.8% and −3.1% in the plane and +1.0% along its normal", "values": {"valence_offset_eV": -0.39, "conduction_offset_eV": -2.31, "work_of_separation_J_per_m2": 1.56, "shortest_distance_across_A": 1.9, "interface_dipole_eV": 1.0, "alignment": "staggered (type II), with the lower conduction edge in Zn₂V₂O₇ and the higher valence edge in HfZrO₄"}, "standard_errors": {}, "definitions": {"valence_offset_eV": "The film's valence edge less the substrate's.", "conduction_offset_eV": "The film's conduction edge less the substrate's.", "work_of_separation_J_per_m2": "The energy to part the interface into two relaxed slabs, with the film still strained.", "shortest_distance_across_A": "The shortest distance between an atom of the substrate and one of the film.", "interface_dipole_eV": "How far joining raises the film's levels against the substrate's, from where a common vacuum level puts them."}, "search": ["the learned potential PET-MAD, with D3's dispersion, relaxed 32 placings, and has a work of separation of 1.57 J/m² for this one", "HfZrO₄ ends, before relaxing and in one cell of its face, in ZrO₃, Hf at 0.5 Å, O at 0.8 Å, O at 1.5 Å", "Zn₂V₂O₇ ends, before relaxing and in one cell of its face, in O₂, Zn at 0.6 Å, V at 0.9 Å, O₂ at 2.0 Å", "HfZrO₄'s indices are on its ordered cell's axes, and its (110) is the (110) face of its parent baddeleyite"], "other_endings": [], "bonding": "shortest distance across 1.90 Å (Zn–O, the film's atom first); contacts within 1.17 times their covalent radii and 0.7 Å of both atoms' shortest: Zn–O 6.5 per nm² at 1.90–2.10 Å, O–Hf 2.6 per nm² at 2.11–2.17 Å, O–Zr 3.9 per nm² at 2.22–2.32 Å", "structure": {"cell_A": [[5.295, 0.0, 0.0], [1.642, 14.473, 0.0], [0.0, 0.0, 51.2]], "symbols": "O O O Zr Hf O O Hf Zr O O O O O O Zr Hf O O Hf Zr O O O O O O Zr Hf O O Hf Zr O O O O O O Zr Hf O O Hf Zr O O O O O O Zr Hf O O Hf Zr O O O O O O Zr Hf O O Hf Zr O O O O O O Zr Hf O O Hf Zr O O O O O O Zr Hf O O Hf Zr O O O O O O Zr Hf O O Hf Zr O O O O O O Zr Hf O O Hf Zr O O O O O Zn V O O O V Zn O O O O Zn V O O O V Zn O O O O Zn V O O O V Zn O O O O Zn V O O O V Zn O O O O Zn V O O O V Zn O O O O Zn V O O O V Zn O O O O Zn V O O O V Zn O O O O Zn V O O O V Zn O O O O Zn V O O O V Zn O O O O Zn V O O O V Zn O O O O Zn V O O O V Zn O O O O Zn V O O O V Zn O O", "substrate_atoms": 120, "positions_from_the_learned_potential_A": [[2.57, 4.17, 6.78], [5.08, 4.26, 6.83], [2.28, 7.14, 6.9], [3.9, 2.58, 7.14], [3.81, 5.89, 7.29], [4.04, 0.48, 7.11], [0.28, 2.27, 8.26], [1.25, 4.07, 8.4], [0.43, 0.23, 8.54], [2.9, 2.7, 8.79], [5.28, 5.78, 8.86], [2.65, 5.69, 8.97], [1.61, 0.66, 10.33], [4.25, 0.75, 10.4], [1.25, 3.63, 10.48], [3.89, 6.22, 10.64], [2.96, 2.38, 10.83], [3.89, 4.19, 11.07], [5.63, 5.94, 11.8], [0.4, 0.52, 12.11], [5.63, 3.95, 12.3], [2.97, 6.56, 12.42], [4.4, 2.16, 12.51], [1.75, 2.22, 12.56], [1.61, 4.41, 13.96], [4.26, 4.47, 14.01], [0.39, 0.07, 14.11], [3.03, 2.68, 14.23], [2.96, 6.11, 14.42], [3.02, 0.68, 14.73], [4.8, 2.43, 15.42], [5.68, 4.24, 15.73], [4.79, 0.43, 15.92], [2.14, 3.04, 16.04], [4.38, 5.88, 16.14], [1.74, 5.94, 16.18], [0.78, 0.89, 17.59], [3.43, 0.95, 17.64], [5.67, 3.79, 17.73], [3.02, 6.4, 17.85], [2.13, 2.59, 18.04], [3.01, 4.4, 18.35], [4.8, 6.15, 19.02], [4.86, 0.74, 19.36], [4.77, 4.13, 19.54], [2.14, 6.79, 19.67], [3.54, 2.36, 19.76], [0.91, 2.43, 19.82], [0.76, 4.62, 21.15], [3.41, 4.69, 21.23], [4.81, 0.26, 21.35], [2.17, 2.93, 21.57], [2.1, 6.33, 21.69], [2.06, 0.99, 22.17], [4.04, 2.61, 22.57], [4.84, 4.48, 22.91], [3.95, 0.6, 23.11], [1.44, 3.63, 23.4], [3.52, 6.07, 23.33], [0.82, 6.14, 23.38], [3.39, 11.41, 6.78], [5.9, 11.5, 6.83], [3.1, 14.37, 6.9], [4.72, 9.81, 7.14], [4.63, 13.12, 7.29], [4.86, 7.72, 7.11], [1.1, 9.51, 8.26], [2.07, 11.31, 8.4], [1.25, 7.47, 8.54], [3.73, 9.94, 8.79], [6.1, 13.01, 8.86], [3.47, 12.92, 8.97], [2.43, 7.9, 10.33], [5.07, 7.99, 10.4], [2.07, 10.87, 10.48], [4.71, 13.46, 10.64], [3.78, 9.62, 10.83], [4.71, 11.42, 11.07], [6.45, 13.18, 11.8], [1.22, 7.76, 12.11], [6.45, 11.18, 12.3], [3.79, 13.79, 12.42], [5.22, 9.4, 12.51], [2.57, 9.46, 12.56], [2.43, 11.64, 13.96], [5.08, 11.7, 14.01], [1.21, 7.31, 14.11], [3.85, 9.92, 14.23], [3.78, 13.34, 14.42], [3.84, 7.92, 14.73], [5.62, 9.66, 15.42], [6.5, 11.48, 15.73], [5.61, 7.67, 15.92], [2.96, 10.28, 16.04], [5.2, 13.12, 16.14], [2.56, 13.18, 16.18], [1.6, 8.13, 17.59], [4.25, 8.19, 17.64], [6.49, 11.03, 17.73], [3.84, 13.64, 17.85], [2.95, 9.83, 18.04], [3.83, 11.64, 18.35], [5.63, 13.38, 19.02], [5.67, 7.96, 19.35], [5.59, 11.38, 19.54], [3.0, 14.05, 19.7], [4.37, 9.59, 19.75], [1.73, 9.68, 19.82], [1.59, 11.88, 21.21], [4.21, 11.83, 21.19], [5.65, 7.52, 21.34], [3.0, 10.13, 21.53], [2.94, 13.56, 21.71], [2.98, 8.14, 22.02], [4.81, 9.85, 22.68], [5.66, 11.69, 22.9], [4.76, 7.81, 23.14], [2.13, 10.61, 23.35], [4.48, 13.34, 23.06], [1.73, 13.49, 23.51], [0.85, 4.25, 44.42], [3.48, 6.91, 44.28], [5.0, 5.76, 43.77], [2.24, 7.87, 43.58], [1.08, 6.88, 42.8], [3.01, 8.7, 42.24], [4.7, 5.23, 41.87], [3.48, 4.48, 40.98], [6.01, 6.47, 40.75], [2.4, 5.54, 40.2], [4.58, 7.85, 40.17], [4.83, 5.37, 39.31], [1.76, 7.8, 39.27], [3.43, 6.78, 38.78], [5.94, 8.79, 38.45], [4.83, 7.96, 37.5], [1.05, 4.7, 37.19], [3.12, 6.26, 36.89], [2.02, 5.43, 35.93], [4.53, 7.44, 35.6], [0.9, 6.42, 35.12], [3.14, 8.85, 35.05], [3.37, 6.34, 34.26], [5.61, 8.78, 34.19], [1.99, 7.76, 33.7], [3.95, 4.95, 33.37], [3.39, 8.94, 32.42], [4.91, 5.68, 32.11], [1.68, 7.24, 31.81], [5.87, 6.41, 30.85], [3.09, 8.42, 30.52], [4.81, 7.44, 29.99], [1.14, 5.05, 29.96], [2.17, 7.4, 28.72], [3.57, 4.92, 28.72], [5.8, 8.74, 28.82], [3.02, 6.21, 27.78], [2.12, 5.69, 26.46], [4.55, 6.82, 27.04], [5.19, 9.48, 27.12], [4.86, 8.25, 26.07], [2.18, 5.08, 24.62], [3.57, 8.48, 24.99], [6.11, 8.25, 24.9], [1.4, 9.07, 44.42], [4.03, 11.74, 44.28], [5.55, 10.58, 43.77], [2.79, 12.69, 43.58], [1.63, 11.7, 42.8], [3.56, 13.53, 42.24], [5.25, 10.06, 41.87], [4.03, 9.3, 40.98], [6.56, 11.29, 40.75], [2.95, 10.36, 40.2], [5.13, 12.68, 40.17], [5.38, 10.19, 39.31], [2.31, 12.62, 39.27], [3.97, 11.61, 38.78], [6.49, 13.62, 38.45], [5.38, 12.79, 37.5], [1.6, 9.52, 37.19], [3.67, 11.09, 36.89], [2.56, 10.26, 35.93], [5.08, 12.27, 35.6], [1.45, 11.24, 35.12], [3.68, 13.68, 35.05], [3.92, 11.17, 34.26], [6.16, 13.6, 34.19], [2.53, 12.59, 33.7], [4.5, 9.77, 33.37], [3.94, 13.77, 32.42], [5.45, 10.5, 32.11], [2.23, 12.07, 31.81], [6.41, 11.24, 30.85], [3.64, 13.25, 30.52], [5.32, 12.34, 30.17], [1.59, 9.76, 30.03], [2.41, 12.14, 29.16], [4.04, 9.87, 29.32], [6.63, 13.74, 28.52], [3.3, 10.93, 28.25], [2.45, 10.25, 26.97], [4.45, 12.07, 27.54], [6.76, 13.04, 26.53], [5.17, 12.65, 26.09], [2.12, 9.83, 25.08], [4.4, 14.05, 25.52], [5.25, 11.41, 24.94], [1.94, 13.9, 44.42], [2.93, 2.09, 44.28], [4.46, 0.93, 43.77], [1.7, 3.04, 43.58], [0.54, 2.05, 42.8], [2.46, 3.88, 42.24], [4.16, 0.41, 41.87], [4.57, 14.12, 40.98], [5.47, 1.65, 40.75], [1.85, 0.71, 40.2], [4.03, 3.03, 40.17], [4.28, 0.54, 39.31], [1.21, 2.98, 39.27], [2.88, 1.96, 38.78], [5.4, 3.97, 38.45], [4.28, 3.14, 37.5], [2.15, 14.35, 37.19], [2.57, 1.44, 36.89], [1.47, 0.61, 35.93], [3.98, 2.62, 35.6], [0.35, 1.6, 35.12], [2.59, 4.03, 35.05], [2.83, 1.52, 34.26], [5.06, 3.96, 34.19], [1.44, 2.94, 33.7], [3.41, 0.12, 33.37], [2.84, 4.12, 32.42], [4.36, 0.86, 32.11], [1.13, 2.42, 31.81], [5.32, 1.59, 30.85], [2.54, 3.6, 30.52], [4.29, 2.7, 30.02], [0.65, 0.18, 30.07], [1.59, 2.51, 29.19], [3.28, 0.25, 28.71], [5.31, 3.92, 28.76], [2.23, 1.38, 28.04], [0.91, 0.61, 27.38], [3.08, 2.29, 26.76], [5.63, 3.34, 26.93], [4.5, 2.74, 25.87], [2.48, 14.21, 25.29], [4.09, 4.06, 24.87], [5.0, 1.37, 24.89]], "relaxed_positions_A": [[2.57, 4.17, 6.78], [5.08, 4.26, 6.83], [2.28, 7.14, 6.9], [3.9, 2.58, 7.14], [3.81, 5.89, 7.29], [4.04, 0.48, 7.11], [0.28, 2.27, 8.26], [1.25, 4.07, 8.4], [0.43, 0.23, 8.54], [2.9, 2.7, 8.79], [5.28, 5.78, 8.86], [2.65, 5.69, 8.97], [1.61, 0.66, 10.33], [4.25, 0.75, 10.4], [1.25, 3.63, 10.48], [3.89, 6.22, 10.64], [2.96, 2.38, 10.83], [3.89, 4.19, 11.07], [5.63, 5.94, 11.8], [0.4, 0.52, 12.11], [5.63, 3.95, 12.3], [2.97, 6.56, 12.42], [4.4, 2.16, 12.51], [1.75, 2.22, 12.56], [1.61, 4.41, 13.96], [4.26, 4.47, 14.01], [0.39, 0.07, 14.11], [3.03, 2.68, 14.23], [2.96, 6.11, 14.42], [3.02, 0.68, 14.73], [4.8, 2.43, 15.42], [5.68, 4.24, 15.73], [4.79, 0.43, 15.92], [2.14, 3.04, 16.04], [4.38, 5.88, 16.14], [1.74, 5.94, 16.18], [0.78, 0.89, 17.59], [3.43, 0.95, 17.64], [5.67, 3.79, 17.73], [3.02, 6.4, 17.85], [2.13, 2.59, 18.04], [3.01, 4.4, 18.35], [4.8, 6.14, 19.02], [4.85, 0.74, 19.35], [4.77, 4.13, 19.53], [2.15, 6.79, 19.67], [3.54, 2.36, 19.77], [0.9, 2.43, 19.83], [0.76, 4.62, 21.16], [3.41, 4.69, 21.23], [4.81, 0.26, 21.34], [2.17, 2.93, 21.55], [2.1, 6.33, 21.68], [2.06, 1.0, 22.17], [4.04, 2.61, 22.58], [4.84, 4.48, 22.9], [3.95, 0.6, 23.1], [1.43, 3.63, 23.4], [3.52, 6.07, 23.34], [0.82, 6.15, 23.4], [3.39, 11.41, 6.78], [5.9, 11.5, 6.83], [3.1, 14.37, 6.9], [4.72, 9.81, 7.14], [4.63, 13.12, 7.29], [4.86, 7.72, 7.11], [1.1, 9.51, 8.26], [2.07, 11.31, 8.4], [1.25, 7.47, 8.54], [3.73, 9.94, 8.79], [6.1, 13.01, 8.86], [3.47, 12.92, 8.97], [2.43, 7.9, 10.33], [5.07, 7.99, 10.4], [2.07, 10.87, 10.48], [4.71, 13.46, 10.64], [3.78, 9.62, 10.83], [4.71, 11.42, 11.07], [6.45, 13.18, 11.8], [1.22, 7.76, 12.11], [6.45, 11.18, 12.3], [3.79, 13.79, 12.42], [5.22, 9.4, 12.51], [2.57, 9.46, 12.56], [2.43, 11.64, 13.96], [5.08, 11.7, 14.01], [1.21, 7.31, 14.11], [3.85, 9.92, 14.23], [3.78, 13.34, 14.42], [3.84, 7.92, 14.73], [5.62, 9.66, 15.42], [6.5, 11.48, 15.73], [5.61, 7.67, 15.92], [2.96, 10.28, 16.04], [5.2, 13.12, 16.14], [2.56, 13.18, 16.18], [1.6, 8.13, 17.59], [4.25, 8.19, 17.64], [6.49, 11.03, 17.73], [3.84, 13.64, 17.85], [2.95, 9.83, 18.04], [3.83, 11.64, 18.35], [5.64, 13.38, 19.02], [5.66, 7.96, 19.34], [5.59, 11.38, 19.53], [3.01, 14.05, 19.7], [4.36, 9.58, 19.76], [1.72, 9.68, 19.83], [1.6, 11.88, 21.21], [4.21, 11.83, 21.19], [5.64, 7.51, 21.34], [3.0, 10.13, 21.52], [2.95, 13.56, 21.7], [2.98, 8.14, 22.02], [4.81, 9.84, 22.68], [5.65, 11.68, 22.89], [4.76, 7.81, 23.13], [2.13, 10.61, 23.35], [4.48, 13.34, 23.07], [1.74, 13.49, 23.51], [0.87, 4.26, 44.41], [3.5, 6.92, 44.26], [5.02, 5.77, 43.75], [2.26, 7.88, 43.56], [1.1, 6.89, 42.78], [3.03, 8.71, 42.23], [4.72, 5.24, 41.86], [3.5, 4.49, 40.96], [6.03, 6.48, 40.73], [2.42, 5.54, 40.18], [4.6, 7.86, 40.15], [4.85, 5.38, 39.29], [1.78, 7.81, 39.25], [3.44, 6.79, 38.77], [5.96, 8.8, 38.44], [4.85, 7.97, 37.48], [1.07, 4.71, 37.18], [3.14, 6.27, 36.88], [2.03, 5.44, 35.91], [4.55, 7.45, 35.59], [0.92, 6.43, 35.11], [3.15, 8.86, 35.03], [3.39, 6.35, 34.25], [5.63, 8.79, 34.17], [2.0, 7.77, 33.69], [3.97, 4.96, 33.36], [3.41, 8.95, 32.4], [4.92, 5.69, 32.1], [1.7, 7.25, 31.8], [5.88, 6.42, 30.83], [3.11, 8.43, 30.51], [4.82, 7.45, 29.98], [1.14, 5.05, 29.96], [2.17, 7.4, 28.74], [3.57, 4.91, 28.75], [5.82, 8.75, 28.8], [3.03, 6.2, 27.8], [2.14, 5.69, 26.48], [4.56, 6.82, 27.08], [5.16, 9.49, 27.13], [4.85, 8.25, 26.08], [2.17, 5.1, 24.61], [3.56, 8.47, 25.0], [6.1, 8.25, 24.92], [1.41, 9.08, 44.41], [4.05, 11.74, 44.26], [5.57, 10.59, 43.75], [2.81, 12.7, 43.56], [1.65, 11.71, 42.78], [3.58, 13.54, 42.23], [5.27, 10.07, 41.86], [4.04, 9.31, 40.96], [6.58, 11.3, 40.73], [2.96, 10.37, 40.18], [5.14, 12.69, 40.15], [5.4, 10.2, 39.29], [2.32, 12.63, 39.25], [3.99, 11.62, 38.77], [6.51, 13.62, 38.44], [5.4, 12.8, 37.48], [1.62, 9.53, 37.18], [3.69, 11.1, 36.88], [2.58, 10.27, 35.91], [5.1, 12.28, 35.59], [1.46, 11.25, 35.11], [3.7, 13.69, 35.03], [3.94, 11.18, 34.25], [6.18, 13.61, 34.17], [2.55, 12.6, 33.69], [4.52, 9.78, 33.36], [3.95, 13.78, 32.4], [5.47, 10.51, 32.1], [2.24, 12.08, 31.8], [6.43, 11.25, 30.83], [3.65, 13.26, 30.51], [5.32, 12.34, 30.16], [1.61, 9.76, 30.02], [2.4, 12.13, 29.16], [4.05, 9.87, 29.34], [6.64, 13.75, 28.5], [3.3, 10.92, 28.25], [2.42, 10.23, 26.99], [4.44, 12.07, 27.54], [6.75, 13.03, 26.54], [5.17, 12.65, 26.09], [2.11, 9.84, 25.09], [4.39, 14.05, 25.51], [5.25, 11.41, 24.94], [1.96, 13.91, 44.41], [2.95, 2.1, 44.26], [4.47, 0.94, 43.75], [1.71, 3.05, 43.56], [0.55, 2.06, 42.78], [2.48, 3.89, 42.23], [4.17, 0.42, 41.86], [4.59, 14.13, 40.96], [5.48, 1.65, 40.73], [1.87, 0.72, 40.18], [4.05, 3.04, 40.15], [4.3, 0.55, 39.29], [1.23, 2.98, 39.25], [2.9, 1.97, 38.77], [5.41, 3.98, 38.44], [4.3, 3.15, 37.48], [2.17, 14.36, 37.18], [2.59, 1.45, 36.88], [1.49, 0.62, 35.91], [4.0, 2.63, 35.59], [0.37, 1.6, 35.11], [2.61, 4.04, 35.03], [2.84, 1.53, 34.25], [5.08, 3.96, 34.17], [1.46, 2.95, 33.69], [3.42, 0.13, 33.36], [2.86, 4.13, 32.4], [4.38, 0.87, 32.1], [1.15, 2.43, 31.8], [5.34, 1.6, 30.83], [2.56, 3.61, 30.51], [4.29, 2.7, 30.02], [0.66, 0.18, 30.06], [1.58, 2.5, 29.21], [3.28, 0.24, 28.73], [5.31, 3.92, 28.75], [2.23, 1.38, 28.05], [0.92, 0.62, 27.38], [3.1, 2.29, 26.79], [5.65, 3.34, 26.93], [4.52, 2.74, 25.88], [2.48, 14.2, 25.27], [4.08, 4.04, 24.88], [5.01, 1.37, 24.9]], "largest_force_eV_per_A": 0.053}, "notes_on_the_results": {"warnings": ["The joined cell has rearranged, moving an atom of O in Zn₂V₂O₇ by 2.5 Å, and another search could end elsewhere.", "The crystals have begun to react or mix, and the values include that. These atoms have lost at least half of their shortest bonds to their own crystal, and are bonded to the other: 1 Zn of Zn₂V₂O₇ (from O to O)."]}, "run_times": ["structure search with the learned potential PET-MAD and D3 (252 atoms): 754 s on 16 vCPUs (Intel Xeon).", "r²SCAN+rVV10 potentials and edges of a bulk crystal in our DFT code, 2 runs (11 to 12 atoms): 6 s each on 16 vCPUs (AMD EPYC).", "HSE06 band edges of a bulk crystal in our DFT code, 2 runs (11 to 12 atoms): 8 to 9 s each on 16 vCPUs (AMD EPYC).", "r²SCAN+rVV10 relaxation of a slab in our DFT code, 3 runs (120 to 252 atoms): 160 to 1,072 s each on 16 vCPUs (AMD EPYC, Intel Xeon).", "r²SCAN+rVV10 single point of a slab in our DFT code, 3 runs (120 to 252 atoms): 84 to 405 s each on 16 vCPUs (AMD EPYC, Intel Xeon)."]}